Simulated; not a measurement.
{"formula": "Mg3Cu4Zn2", "space_group": "C2/m", "property": "Bader charges", "method": {"name": "r²SCAN, with Bader's analysis of the density", "program": "our DFT code", "known_error": "In our tests on over 100 crystals, our DFT code's and VASP's mean charges of an element differed by 0.01 e in the median, and by about 0.3 e at most, in perchlorates, where our DFT code's match a calculation with all the electrons."}, "notes": ["Sites are numbered by element in the order of the structure's list, and are given only where an element's atoms differ by 0.05 e or more.", "A Bader charge is not an oxidation state: in a salt it's usually smaller, and in an alloy it also counts how the atoms share the space.", "Our own script averages the atoms' charges, and gives any maximum of the density on a bond between two like atoms of a non-metal or metalloid to those atoms.", "Electrons between the atoms, as in an electride, count as an atom's unless the density has a maximum there."], "structure": {"cell": {"a": 8.652, "b": 5.022, "c": 12.068, "beta": 90.13}, "sites": [["Mg", "4i", 0.1665, 0, 0.4587], ["Mg", "4i", 0.1683, 0, 0.2131], ["Mg", "4i", 0.4995, 0, 0.1271], ["Cu", "4e", 0.25, 0.25, 0], ["Cu", "4i", 0.3336, 0, 0.665], ["Cu", "8j", 0.0832, 0.2498, 0.666], ["Zn", "2a", 0, 0, 0], ["Zn", "2d", 0, 0.5, 0.5], ["Zn", "4i", 0.1706, 0, 0.8309]], "relaxed_in": "r²SCAN", "starting_structure": "a guess, made by putting other elements into another crystal's structure, and relaxing or resizing it with learned potentials"}, "values": {"mean_charges_e": {"Mg": 1.55, "Cu": -0.86, "Zn": -0.61}, "charges_of_unlike_sites_e": {"Zn1": -0.66, "Zn2": -0.55, "Zn3": -0.61}, "mean_basin_volumes_Å3": {"Mg": 6.3, "Cu": 18.8, "Zn": 18.5}}, "ground_state": {"method": "r²SCAN", "program": "our DFT code", "energy_above_hull_meV_per_atom": 0, "magnetic_order": "none"}, "run_times": {"this_property": ["Our DFT code, r²SCAN single point with Bader charges (18 atoms, 336 k-points): 71 s on 16 vCPUs (Intel Xeon)."]}}